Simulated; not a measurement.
{"series": "The ideal strength of WC-type WC in tension along [0 0 0 1], by pressure", "what_changes": "the hydrostatic pressure", "about": "These values are gathered from the members' own records, and the series may have further members that aren't given here. A pair of members is compared in the methods that have both. The methods disagree on it if two put it in opposite orders, each by more than any stated margin, and it's otherwise too close to tell if one is within that margin. Signs are counted likewise. A percentage is null where the mean size is within the margin. Agreement between methods doesn't show that they're right.", "quantities": [{"quantity": "the peak stress, in GPa", "methods_and_checks": [{"for": ["-2 GPa", "4 GPa", "8 GPa"], "about": "The ideal strength is the first peak of the true stress against the engineering strain, along a path that keeps the cell's periodicity and the symmetry that the load leaves. It is an upper bound for a crystal with no defects, and real ones usually fail far below it. Each functional followed its own path in VASP 6.6.1 (a patched build). Values of this sort haven't been checked against measurements."}, {"for": ["0 GPa"], "about": "The ideal strength is the first peak of the true stress against the engineering strain, along a path that keeps the cell's periodicity and the symmetry that the load leaves. It is an upper bound for a crystal with no defects, and real ones usually fail far below it. Each functional followed its own path in VASP 6.6.1 (a patched build). On the cases calculated so far, the main method missed its check against published measurements, most of them taken from abstracts or at second hand: the limit in tension should be at least the strength of the best whiskers, nanowires and sheets, and was 2.4 times that at the median of 31 axes. But it was over 10% below in 5, mostly fcc metals along [1 1 0], whose measurements are themselves doubtful. Over all, the order was right in 84% of the pairs whose measurements differ by over 30%."}], "members": [{"member": "-2 GPa", "note": "In r²SCAN the path becomes unstable at about 12.4% strain and 81.9 GPa, which is 74% of its highest stress, by a soft phonon at Γ. Beyond that the crystal would leave this path. It may fail there, or turn into a less symmetric form that carries more, which wasn't followed.", "r2SCAN": 110.0, "PBEsol": 107.7, "RPBE": 99.0}, {"member": "0 GPa", "note": "In r²SCAN the path becomes unstable at about 12.5% strain and 83.8 GPa, which is 75% of its highest stress, by a soft phonon at Γ. Beyond that the crystal would leave this path. It may fail there, or turn into a less symmetric form that carries more, which wasn't followed.", "r2SCAN": 111.9, "PBEsol": 109.5, "RPBE": 100.9}, {"member": "4 GPa", "note": "In r²SCAN the path becomes unstable at about 12.8% strain and 87.3 GPa, which is 76% of its highest stress, by a soft phonon at Γ. Beyond that the crystal would leave this path. It may fail there, or turn into a less symmetric form that carries more, which wasn't followed.", "r2SCAN": 115.5, "PBEsol": 113.2, "RPBE": 104.6}, {"member": "8 GPa", "note": "In r²SCAN the path becomes unstable at about 13.1% strain and 90.8 GPa, which is 76% of its highest stress, by a soft phonon at Γ. Beyond that the crystal would leave this path. It may fail there, or turn into a less symmetric form that carries more, which wasn't followed.", "r2SCAN": 119.0, "PBEsol": 116.7, "RPBE": 108.2}], "agreement": {"margin": 0.2, "all methods": {"on_each_member's_sign": {"agree": 4, "disagree": 0}, "on_each_pair's_order": {"agree": 6, "disagree": 0}}, "PBEsol against r2SCAN": {"on_each_member's_sign": {"agree": 4, "disagree": 0}, "on_each_pair's_order": {"agree": 6, "disagree": 0}, "mean_difference": -2.32, "mean_absolute_difference_as_percent_of_the_mean_size": 2.0, "mean_absolute_difference_in_changes_between_members_as_percent_of_their_mean_size": 1.0}, "RPBE against r2SCAN": {"on_each_member's_sign": {"agree": 4, "disagree": 0}, "on_each_pair's_order": {"agree": 6, "disagree": 0}, "mean_difference": -10.9, "mean_absolute_difference_as_percent_of_the_mean_size": 9.6, "mean_absolute_difference_in_changes_between_members_as_percent_of_their_mean_size": 2.3}}}, {"quantity": "the strain at the peak, in per cent", "methods_and_checks": [{"for": ["-2 GPa", "4 GPa", "8 GPa"], "about": "The ideal strength is the first peak of the true stress against the engineering strain, along a path that keeps the cell's periodicity and the symmetry that the load leaves. It is an upper bound for a crystal with no defects, and real ones usually fail far below it. Each functional followed its own path in VASP 6.6.1 (a patched build). Values of this sort haven't been checked against measurements."}, {"for": ["0 GPa"], "about": "The ideal strength is the first peak of the true stress against the engineering strain, along a path that keeps the cell's periodicity and the symmetry that the load leaves. It is an upper bound for a crystal with no defects, and real ones usually fail far below it. Each functional followed its own path in VASP 6.6.1 (a patched build). On the cases calculated so far, the main method missed its check against published measurements, most of them taken from abstracts or at second hand: the limit in tension should be at least the strength of the best whiskers, nanowires and sheets, and was 2.4 times that at the median of 31 axes. But it was over 10% below in 5, mostly fcc metals along [1 1 0], whose measurements are themselves doubtful. Over all, the order was right in 84% of the pairs whose measurements differ by over 30%."}], "members": [{"member": "-2 GPa", "note": "In r²SCAN the path becomes unstable at about 12.4% strain and 81.9 GPa, which is 74% of its highest stress, by a soft phonon at Γ. Beyond that the crystal would leave this path. It may fail there, or turn into a less symmetric form that carries more, which wasn't followed.", "r2SCAN": 27.5, "PBEsol": 27.5, "RPBE": 27.5}, {"member": "0 GPa", "note": "In r²SCAN the path becomes unstable at about 12.5% strain and 83.8 GPa, which is 75% of its highest stress, by a soft phonon at Γ. Beyond that the crystal would leave this path. It may fail there, or turn into a less symmetric form that carries more, which wasn't followed.", "r2SCAN": 27.5, "PBEsol": 30.0, "RPBE": 27.5}, {"member": "4 GPa", "note": "In r²SCAN the path becomes unstable at about 12.8% strain and 87.3 GPa, which is 76% of its highest stress, by a soft phonon at Γ. Beyond that the crystal would leave this path. It may fail there, or turn into a less symmetric form that carries more, which wasn't followed.", "r2SCAN": 27.5, "PBEsol": 30.0, "RPBE": 27.5}, {"member": "8 GPa", "note": "In r²SCAN the path becomes unstable at about 13.1% strain and 90.8 GPa, which is 76% of its highest stress, by a soft phonon at Γ. Beyond that the crystal would leave this path. It may fail there, or turn into a less symmetric form that carries more, which wasn't followed.", "r2SCAN": 27.5, "PBEsol": 30.0, "RPBE": 27.5}], "agreement": {"margin": 2.0, "all methods": {"on_each_member's_sign": {"agree": 4, "disagree": 0}, "on_each_pair's_order": {"agree": 0, "disagree": 0, "too_close_to_tell": 6}}, "PBEsol against r2SCAN": {"on_each_member's_sign": {"agree": 4, "disagree": 0}, "on_each_pair's_order": {"agree": 0, "disagree": 0, "too_close_to_tell": 6}, "mean_difference": 1.88, "mean_absolute_difference_as_percent_of_the_mean_size": 6.8, "mean_absolute_difference_in_changes_between_members_as_percent_of_their_mean_size": null}, "RPBE against r2SCAN": {"on_each_member's_sign": {"agree": 4, "disagree": 0}, "on_each_pair's_order": {"agree": 0, "disagree": 0, "too_close_to_tell": 6}, "mean_difference": 0.0, "mean_absolute_difference_as_percent_of_the_mean_size": 0.0, "mean_absolute_difference_in_changes_between_members_as_percent_of_their_mean_size": null}}}]}